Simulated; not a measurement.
{"series": "Solutes and the host's own atoms diffusing along the Σ5 (310)[001] symmetric tilt boundary of Rh (fcc)", "what_changes": "the moving element", "about": "These values are gathered from the members' own records, and the series may have further members that aren't given here. A pair of members is compared in the methods that have both. The methods disagree on it if two put it in opposite orders, each by more than any stated margin, and it's otherwise too close to tell if one is within that margin. Signs are counted likewise. A percentage is null where the mean size is within the margin. Agreement between methods doesn't show that they're right.", "quantities": [{"quantity": "activation energy in the easiest direction, in eV", "methods_and_checks": [{"for": ["H", "Li", "Be", "B", "C", "N", "O", "F", "Mg", "Al", "Si", "P", "S", "Cl", "Ar", "Ca", "Sc", "Ti", "V", "Ni", "Cu", "Zn", "Ga", "Ge", "As", "Se", "Br", "Y", "Zr", "Nb", "Mo", "Ru", "Rh's own atoms", "Pd", "Ag", "In", "Sn", "Sb", "Te", "La", "Hf", "Ta", "W", "Re", "Os", "Ir", "Pt", "Au", "Pb", "Bi"], "about": "r²SCAN forms and saddles in the DFT code, from a learned potential's search, with the other methods as single points on those structures, scaled to their own lattices. They're at 0 K, with one defect in a small periodic cell. Each activation energy counts from the lowest state in its own cell, so a boundary that binds the mover can have a higher one than the crystal and still carry more. H, B, C, N and O were made to travel only as interstitials. This sort missed its lab check, of activation energies in metals. Differences between guests in one metal were off by 0.41 eV, or 148% of their measured size. Differences between metals' self-diffusion were off by 0.50 eV, or 54% of their measured size. Most guests' measurements are of the triple product, which includes segregation, and were compared with the route's top over the guest in the perfect crystal. The median of three of our higher-energy boundaries stood for a polycrystal. Each was taken in its easiest direction, though a real polycrystal needs the harder ones too."}, {"for": ["Cr", "Mn", "Co"], "about": "r²SCAN forms and saddles in the DFT code, from a learned potential's search, with the other methods as single points on those structures, scaled to their own lattices. They're at 0 K, with one defect in a small periodic cell. Each activation energy counts from the lowest state in its own cell, so a boundary that binds the mover can have a higher one than the crystal and still carry more. H, B, C, N and O were made to travel only as interstitials. This sort missed its lab check, of activation energies in metals. Differences between guests in one metal were off by 0.41 eV, or 148% of their measured size. Differences between metals' self-diffusion were off by 0.50 eV, or 54% of their measured size. Most guests' measurements are of the triple product, which includes segregation, and were compared with the route's top over the guest in the perfect crystal. The median of three of our higher-energy boundaries stood for a polycrystal. Each was taken in its easiest direction, though a real polycrystal needs the harder ones too."}], "members": [{"member": "H", "r²SCAN": 0.1, "PBEsol": 0.11, "RPBE": 0.09}, {"member": "Li", "note": "For Li as an interstitial, or on a site beside an interstitial Rh atom, at the boundary: its highest hop along [001] moves 6 atoms at once, by 10.3 Å in all, in a cell only 9.7 Å wide, so its barrier may depend on that width.", "r²SCAN": 1.48, "PBEsol": 1.56, "RPBE": 1.39}, {"member": "Be", "r²SCAN": 1.5, "PBEsol": 1.68, "RPBE": 1.41}, {"member": "B", "r²SCAN": 0.96, "PBEsol": 1.13, "RPBE": 0.89}, {"member": "C", "r²SCAN": 0.76, "PBEsol": 0.76, "RPBE": 0.71}, {"member": "N", "r²SCAN": 0.67, "PBEsol": 0.69, "RPBE": 0.63}, {"member": "O", "r²SCAN": 0.69, "PBEsol": 0.71, "RPBE": 0.61}, {"member": "F", "r²SCAN": 1.02, "PBEsol": 1.05, "RPBE": 0.93}, {"member": "Mg", "note": "For Mg as an interstitial, or on a site beside an interstitial Rh atom, at the boundary: in this narrow cell it can travel through its periodic image, by a closed row of displaced atoms or by leaving a part of itself behind, which is no lone defect's route. Such forms, and the hops whose proposed paths do so, were set aside. For Mg as an interstitial, or on a site beside an interstitial Rh atom, at the boundary: its highest hop along [001] moves 7 atoms at once, by 9.7 Å in all, in a cell only 9.7 Å wide, so its barrier may depend on that width.", "r²SCAN": 1.81, "PBEsol": 1.97, "RPBE": 1.71}, {"member": "Al", "r²SCAN": 1.38, "PBEsol": 1.46, "RPBE": 1.25}, {"member": "Si", "r²SCAN": 1.44, "PBEsol": 1.54, "RPBE": 1.34}, {"member": "P", "r²SCAN": 1.36, "PBEsol": 1.53, "RPBE": 1.3}, {"member": "S", "r²SCAN": 1.24, "PBEsol": 1.43, "RPBE": 1.12}, {"member": "Cl", "note": "For Cl as an interstitial, or on a site beside an interstitial Rh atom, at the boundary: its highest hop along [001] moves 5 atoms at once, by 7.3 Å in all, in a cell only 9.7 Å wide, so its barrier may depend on that width.", "r²SCAN": 1.33, "PBEsol": 1.37, "RPBE": 1.24}, {"member": "Ar", "r²SCAN": 2.06, "PBEsol": 2.2, "RPBE": 2.02}, {"member": "Ca", "r²SCAN": 2.91, "PBEsol": 3.02, "RPBE": 2.65}, {"member": "Sc", "note": "For Sc as an interstitial, or on a site beside an interstitial Rh atom, at the boundary: its highest hop along [001] moves 7 atoms at once, by 9.2 Å in all, in a cell only 9.7 Å wide, so its barrier may depend on that width.", "r²SCAN": 2.13, "PBEsol": 2.25, "RPBE": 1.97}, {"member": "Ti", "note": "For Ti as an interstitial, or on a site beside an interstitial Rh atom, at the boundary: its highest hop along [001] moves 7 atoms at once, by 9.6 Å in all, in a cell only 9.7 Å wide, so its barrier may depend on that width.", "r²SCAN": 1.54, "PBEsol": 1.56, "RPBE": 1.38}, {"member": "V", "note": "For V as an interstitial, or on a site beside an interstitial Rh atom, at the boundary: its highest hop along [001] moves 7 atoms at once, by 9.3 Å in all, in a cell only 9.7 Å wide, so its barrier may depend on that width.", "r²SCAN": 1.52, "PBEsol": 1.57, "RPBE": 1.38}, {"member": "Cr", "r²SCAN": 1.37, "PBEsol": 1.38, "RPBE": 1.21}, {"member": "Mn", "r²SCAN": 1.39, "PBEsol": 1.38, "RPBE": 1.18}, {"member": "Co", "r²SCAN": 1.34, "PBEsol": 1.45, "RPBE": 1.23}, {"member": "Ni", "r²SCAN": 1.35, "PBEsol": 1.46, "RPBE": 1.25}, {"member": "Cu", "note": "For Cu as an interstitial, or on a site beside an interstitial Rh atom, at the boundary: its highest hop along [001] moves 7 atoms at once, by 9.9 Å in all, in a cell only 9.7 Å wide, so its barrier may depend on that width.", "r²SCAN": 1.35, "PBEsol": 1.46, "RPBE": 1.25}, {"member": "Zn", "note": "For Zn as an interstitial, or on a site beside an interstitial Rh atom, at the boundary: its highest hop along [001] moves 7 atoms at once, by 9.6 Å in all, in a cell only 9.7 Å wide, so its barrier may depend on that width.", "r²SCAN": 1.39, "PBEsol": 1.48, "RPBE": 1.27}, {"member": "Ga", "r²SCAN": 1.39, "PBEsol": 1.47, "RPBE": 1.26}, {"member": "Ge", "note": "For Ge as an interstitial, or on a site beside an interstitial Rh atom, at the boundary: its highest hop along [001] moves 6 atoms at once, by 8.1 Å in all, in a cell only 9.7 Å wide, so its barrier may depend on that width.", "r²SCAN": 1.43, "PBEsol": 1.54, "RPBE": 1.32}, {"member": "As", "note": "For As as an interstitial, or on a site beside an interstitial Rh atom, at the boundary: its highest hop along [001] moves 6 atoms at once, by 9.4 Å in all, in a cell only 9.7 Å wide, so its barrier may depend on that width.", "r²SCAN": 1.57, "PBEsol": 1.8, "RPBE": 1.47}, {"member": "Se", "note": "For Se as an interstitial, or on a site beside an interstitial Rh atom, at the boundary: its highest hop along [001] moves 6 atoms at once, by 8.9 Å in all, in a cell only 9.7 Å wide, so its barrier may depend on that width.", "r²SCAN": 1.4, "PBEsol": 1.61, "RPBE": 1.31}, {"member": "Br", "r²SCAN": 1.64, "PBEsol": 1.72, "RPBE": 1.49}, {"member": "Y", "note": "For Y as an interstitial, or on a site beside an interstitial Rh atom, at the boundary: in this narrow cell it can travel through its periodic image, by a closed row of displaced atoms or by leaving a part of itself behind, which is no lone defect's route. Such forms, and the hops whose proposed paths do so, were set aside. ", "r²SCAN": 3.0, "PBEsol": 3.13, "RPBE": 2.74}, {"member": "Zr", "note": "For Zr in place of Rh, with one Rh vacancy, at the boundary: in this narrow cell it can travel through its periodic image, by a closed row of displaced atoms or by leaving a part of itself behind, which is no lone defect's route. Such forms, and the hops whose proposed paths do so, were set aside. For Zr as an interstitial, or on a site beside an interstitial Rh atom, at the boundary: its highest hop along [001] moves 7 atoms at once, by 8.9 Å in all, in a cell only 9.7 Å wide, so its barrier may depend on that width.", "r²SCAN": 2.19, "PBEsol": 2.35, "RPBE": 1.98}, {"member": "Nb", "note": "For Nb as an interstitial, or on a site beside an interstitial Rh atom, at the boundary: its highest hop along [001] moves 6 atoms at once, by 10.1 Å in all, in a cell only 9.7 Å wide, so its barrier may depend on that width.", "r²SCAN": 1.64, "PBEsol": 1.69, "RPBE": 1.49}, {"member": "Mo", "r²SCAN": 1.6, "PBEsol": 1.68, "RPBE": 1.45}, {"member": "Ru", "r²SCAN": 1.49, "PBEsol": 1.56, "RPBE": 1.35}, {"member": "Rh's own atoms", "r²SCAN": 1.32, "PBEsol": 1.43, "RPBE": 1.22}, {"member": "Pd", "note": "For Pd as an interstitial, or on a site beside an interstitial Rh atom, at the boundary: its highest hop along [001] moves 7 atoms at once, by 9.8 Å in all, in a cell only 9.7 Å wide, so its barrier may depend on that width.", "r²SCAN": 1.71, "PBEsol": 1.74, "RPBE": 1.55}, {"member": "Ag", "note": "For Ag as an interstitial, or on a site beside an interstitial Rh atom, at the boundary: its highest hop along [001] moves 7 atoms at once, by 9.3 Å in all, in a cell only 9.7 Å wide, so its barrier may depend on that width.", "r²SCAN": 2.08, "PBEsol": 2.1, "RPBE": 1.9}, {"member": "In", "note": "For In as an interstitial, or on a site beside an interstitial Rh atom, at the boundary: its highest hop along [001] moves 7 atoms at once, by 9.8 Å in all, in a cell only 9.7 Å wide, so its barrier may depend on that width.", "r²SCAN": 1.98, "PBEsol": 2.09, "RPBE": 1.84}, {"member": "Sn", "note": "For Sn as an interstitial, or on a site beside an interstitial Rh atom, at the boundary: in this narrow cell it can travel through its periodic image, by a closed row of displaced atoms or by leaving a part of itself behind, which is no lone defect's route. Such forms, and the hops whose proposed paths do so, were set aside. For Sn as an interstitial, or on a site beside an interstitial Rh atom, at the boundary: its highest hop along [001] moves 7 atoms at once, by 10.6 Å in all, in a cell only 9.7 Å wide, so its barrier may depend on that width.", "r²SCAN": 1.72, "PBEsol": 1.86, "RPBE": 1.58}, {"member": "Sb", "note": "For Sb as an interstitial, or on a site beside an interstitial Rh atom, at the boundary: its highest hop along [001] moves 7 atoms at once, by 9.7 Å in all, in a cell only 9.7 Å wide, so its barrier may depend on that width.", "r²SCAN": 1.58, "PBEsol": 1.72, "RPBE": 1.46}, {"member": "Te", "note": "For Te as an interstitial, or on a site beside an interstitial Rh atom, at the boundary: its highest hop along [001] moves 7 atoms at once, by 9.5 Å in all, in a cell only 9.7 Å wide, so its barrier may depend on that width.", "r²SCAN": 1.7, "PBEsol": 1.81, "RPBE": 1.55}, {"member": "La", "note": "For La in place of Rh, with one Rh vacancy, at the boundary: its highest hop along [001] moves 5 atoms at once, by 8.5 Å in all, in a cell only 9.7 Å wide, so its barrier may depend on that width.", "r²SCAN": 2.72, "PBEsol": 2.95, "RPBE": 2.52}, {"member": "Hf", "r²SCAN": 2.03, "PBEsol": 2.17, "RPBE": 1.88}, {"member": "Ta", "r²SCAN": 1.71, "PBEsol": 1.74, "RPBE": 1.55}, {"member": "W", "note": "For W as an interstitial, or on a site beside an interstitial Rh atom, at the boundary: its highest hop along [001] moves 7 atoms at once, by 9.6 Å in all, in a cell only 9.7 Å wide, so its barrier may depend on that width.", "r²SCAN": 1.7, "PBEsol": 1.8, "RPBE": 1.54}, {"member": "Re", "r²SCAN": 1.58, "PBEsol": 1.68, "RPBE": 1.43}, {"member": "Os", "r²SCAN": 1.56, "PBEsol": 1.66, "RPBE": 1.4}, {"member": "Ir", "r²SCAN": 1.54, "PBEsol": 1.62, "RPBE": 1.36}, {"member": "Pt", "note": "For Pt as an interstitial, or on a site beside an interstitial Rh atom, at the boundary: its highest hop along [001] moves 5 atoms at once, by 7.3 Å in all, in a cell only 9.7 Å wide, so its barrier may depend on that width.", "r²SCAN": 1.62, "PBEsol": 1.68, "RPBE": 1.44}, {"member": "Au", "note": "For Au as an interstitial, or on a site beside an interstitial Rh atom, at the boundary: its highest hop along [001] moves 7 atoms at once, by 9.3 Å in all, in a cell only 9.7 Å wide, so its barrier may depend on that width.", "r²SCAN": 1.97, "PBEsol": 2.01, "RPBE": 1.78}, {"member": "Pb", "r²SCAN": 2.15, "PBEsol": 2.33, "RPBE": 1.99}, {"member": "Bi", "note": "For Bi as an interstitial, or on a site beside an interstitial Rh atom, at the boundary: its highest hop along [001] moves 7 atoms at once, by 9.8 Å in all, in a cell only 9.7 Å wide, so its barrier may depend on that width.", "r²SCAN": 2.14, "PBEsol": 2.3, "RPBE": 2.0}], "agreement": {"margin": 0.05, "PBEsol against r²SCAN": {"on_each_member's_sign": {"agree": 53, "disagree": 0}, "on_each_pair's_order": {"agree": 1182, "disagree": 6, "too_close_to_tell": 190}, "mean_difference": 0.0979, "mean_absolute_difference_as_percent_of_the_mean_size": 6.2, "mean_absolute_difference_in_changes_between_members_as_percent_of_their_mean_size": 13.0}, "RPBE against r²SCAN": {"on_each_member's_sign": {"agree": 53, "disagree": 0}, "on_each_pair's_order": {"agree": 1203, "disagree": 1, "too_close_to_tell": 174}, "mean_difference": -0.132, "mean_absolute_difference_as_percent_of_the_mean_size": 8.3, "mean_absolute_difference_in_changes_between_members_as_percent_of_their_mean_size": 10.6}}}, {"quantity": "segregation energy of the lowest state, in eV (negative where it's bound)", "methods_and_checks": [{"for": ["H", "Li", "Be", "B", "C", "N", "O", "F", "Mg", "Al", "Si", "P", "S", "Cl", "Ar", "Ca", "Sc", "Ti", "V", "Ni", "Cu", "Zn", "Ga", "Ge", "As", "Se", "Br", "Y", "Zr", "Nb", "Mo", "Ru", "Pd", "Ag", "In", "Sn", "Sb", "Te", "La", "Hf", "Ta", "W", "Re", "Os", "Ir", "Pt", "Au", "Pb", "Bi"], "about": "r²SCAN forms and saddles in the DFT code, from a learned potential's search, with the other methods as single points on those structures, scaled to their own lattices. They're at 0 K, with one defect in a small periodic cell. Each activation energy counts from the lowest state in its own cell, so a boundary that binds the mover can have a higher one than the crystal and still carry more. H, B, C, N and O were made to travel only as interstitials. This sort missed its lab check, of activation energies in metals. Differences between guests in one metal were off by 0.41 eV, or 148% of their measured size. Differences between metals' self-diffusion were off by 0.50 eV, or 54% of their measured size. Most guests' measurements are of the triple product, which includes segregation, and were compared with the route's top over the guest in the perfect crystal. The median of three of our higher-energy boundaries stood for a polycrystal. Each was taken in its easiest direction, though a real polycrystal needs the harder ones too."}, {"for": ["Cr", "Mn", "Co"], "about": "r²SCAN forms and saddles in the DFT code, from a learned potential's search, with the other methods as single points on those structures, scaled to their own lattices. They're at 0 K, with one defect in a small periodic cell. Each activation energy counts from the lowest state in its own cell, so a boundary that binds the mover can have a higher one than the crystal and still carry more. H, B, C, N and O were made to travel only as interstitials. This sort missed its lab check, of activation energies in metals. Differences between guests in one metal were off by 0.41 eV, or 148% of their measured size. Differences between metals' self-diffusion were off by 0.50 eV, or 54% of their measured size. Most guests' measurements are of the triple product, which includes segregation, and were compared with the route's top over the guest in the perfect crystal. The median of three of our higher-energy boundaries stood for a polycrystal. Each was taken in its easiest direction, though a real polycrystal needs the harder ones too."}], "members": [{"member": "H", "r²SCAN": -0.36, "PBEsol": -0.34, "RPBE": -0.29}, {"member": "Li", "note": "For Li as an interstitial, or on a site beside an interstitial Rh atom, at the boundary: its highest hop along [001] moves 6 atoms at once, by 10.3 Å in all, in a cell only 9.7 Å wide, so its barrier may depend on that width.", "r²SCAN": -0.3, "PBEsol": -0.34, "RPBE": -0.32}, {"member": "Be", "r²SCAN": -0.9, "PBEsol": -0.97, "RPBE": -0.88}, {"member": "B", "r²SCAN": -1.08, "PBEsol": -1.28, "RPBE": -0.92}, {"member": "C", "r²SCAN": -0.86, "PBEsol": -0.82, "RPBE": -0.7}, {"member": "N", "r²SCAN": -1.34, "PBEsol": -1.31, "RPBE": -1.18}, {"member": "O", "r²SCAN": -1.34, "PBEsol": -1.53, "RPBE": -1.26}, {"member": "F", "r²SCAN": -1.5, "PBEsol": -1.56, "RPBE": -1.32}, {"member": "Mg", "note": "For Mg as an interstitial, or on a site beside an interstitial Rh atom, at the boundary: in this narrow cell it can travel through its periodic image, by a closed row of displaced atoms or by leaving a part of itself behind, which is no lone defect's route. Such forms, and the hops whose proposed paths do so, were set aside. For Mg as an interstitial, or on a site beside an interstitial Rh atom, at the boundary: its highest hop along [001] moves 7 atoms at once, by 9.7 Å in all, in a cell only 9.7 Å wide, so its barrier may depend on that width.", "r²SCAN": -0.48, "PBEsol": -0.58, "RPBE": -0.5}, {"member": "Al", "r²SCAN": -0.14, "PBEsol": -0.21, "RPBE": -0.16}, {"member": "Si", "r²SCAN": -0.67, "PBEsol": -0.7, "RPBE": -0.67}, {"member": "P", "r²SCAN": -1.8, "PBEsol": -1.75, "RPBE": -1.74}, {"member": "S", "r²SCAN": -1.83, "PBEsol": -1.9, "RPBE": -1.65}, {"member": "Cl", "note": "For Cl as an interstitial, or on a site beside an interstitial Rh atom, at the boundary: its highest hop along [001] moves 5 atoms at once, by 7.3 Å in all, in a cell only 9.7 Å wide, so its barrier may depend on that width.", "r²SCAN": -1.6, "PBEsol": -1.53, "RPBE": -1.45}, {"member": "Ar", "r²SCAN": -2.09, "PBEsol": -2.0, "RPBE": -2.08}, {"member": "Ca", "r²SCAN": -1.76, "PBEsol": -1.81, "RPBE": -1.69}, {"member": "Sc", "note": "For Sc as an interstitial, or on a site beside an interstitial Rh atom, at the boundary: its highest hop along [001] moves 7 atoms at once, by 9.2 Å in all, in a cell only 9.7 Å wide, so its barrier may depend on that width.", "r²SCAN": -0.77, "PBEsol": -0.88, "RPBE": -0.76}, {"member": "Ti", "note": "For Ti as an interstitial, or on a site beside an interstitial Rh atom, at the boundary: its highest hop along [001] moves 7 atoms at once, by 9.6 Å in all, in a cell only 9.7 Å wide, so its barrier may depend on that width.", "r²SCAN": -0.17, "PBEsol": -0.17, "RPBE": -0.15}, {"member": "V", "note": "For V as an interstitial, or on a site beside an interstitial Rh atom, at the boundary: its highest hop along [001] moves 7 atoms at once, by 9.3 Å in all, in a cell only 9.7 Å wide, so its barrier may depend on that width.", "r²SCAN": -0.17, "PBEsol": -0.17, "RPBE": -0.16}, {"member": "Cr", "r²SCAN": -0.08, "PBEsol": -0.14, "RPBE": -0.1}, {"member": "Mn", "r²SCAN": -0.15, "PBEsol": -0.1, "RPBE": -0.06}, {"member": "Co", "r²SCAN": -0.12, "PBEsol": -0.19, "RPBE": -0.13}, {"member": "Ni", "r²SCAN": -0.15, "PBEsol": -0.22, "RPBE": -0.17}, {"member": "Cu", "note": "For Cu as an interstitial, or on a site beside an interstitial Rh atom, at the boundary: its highest hop along [001] moves 7 atoms at once, by 9.9 Å in all, in a cell only 9.7 Å wide, so its barrier may depend on that width.", "r²SCAN": -0.16, "PBEsol": -0.21, "RPBE": -0.15}, {"member": "Zn", "note": "For Zn as an interstitial, or on a site beside an interstitial Rh atom, at the boundary: its highest hop along [001] moves 7 atoms at once, by 9.6 Å in all, in a cell only 9.7 Å wide, so its barrier may depend on that width.", "r²SCAN": -0.14, "PBEsol": -0.2, "RPBE": -0.14}, {"member": "Ga", "r²SCAN": -0.3, "PBEsol": -0.35, "RPBE": -0.28}, {"member": "Ge", "note": "For Ge as an interstitial, or on a site beside an interstitial Rh atom, at the boundary: its highest hop along [001] moves 6 atoms at once, by 8.1 Å in all, in a cell only 9.7 Å wide, so its barrier may depend on that width.", "r²SCAN": -0.61, "PBEsol": -0.67, "RPBE": -0.58}, {"member": "As", "note": "For As as an interstitial, or on a site beside an interstitial Rh atom, at the boundary: its highest hop along [001] moves 6 atoms at once, by 9.4 Å in all, in a cell only 9.7 Å wide, so its barrier may depend on that width.", "r²SCAN": -1.04, "PBEsol": -1.06, "RPBE": -0.96}, {"member": "Se", "note": "For Se as an interstitial, or on a site beside an interstitial Rh atom, at the boundary: its highest hop along [001] moves 6 atoms at once, by 8.9 Å in all, in a cell only 9.7 Å wide, so its barrier may depend on that width.", "r²SCAN": -1.35, "PBEsol": -1.3, "RPBE": -1.18}, {"member": "Br", "r²SCAN": -1.57, "PBEsol": -1.45, "RPBE": -1.38}, {"member": "Y", "note": "For Y as an interstitial, or on a site beside an interstitial Rh atom, at the boundary: in this narrow cell it can travel through its periodic image, by a closed row of displaced atoms or by leaving a part of itself behind, which is no lone defect's route. Such forms, and the hops whose proposed paths do so, were set aside. ", "r²SCAN": -1.85, "PBEsol": -1.94, "RPBE": -1.73}, {"member": "Zr", "note": "For Zr in place of Rh, with one Rh vacancy, at the boundary: in this narrow cell it can travel through its periodic image, by a closed row of displaced atoms or by leaving a part of itself behind, which is no lone defect's route. Such forms, and the hops whose proposed paths do so, were set aside. For Zr as an interstitial, or on a site beside an interstitial Rh atom, at the boundary: its highest hop along [001] moves 7 atoms at once, by 8.9 Å in all, in a cell only 9.7 Å wide, so its barrier may depend on that width.", "r²SCAN": -0.88, "PBEsol": -1.01, "RPBE": -0.8}, {"member": "Nb", "note": "For Nb as an interstitial, or on a site beside an interstitial Rh atom, at the boundary: its highest hop along [001] moves 6 atoms at once, by 10.1 Å in all, in a cell only 9.7 Å wide, so its barrier may depend on that width.", "r²SCAN": -0.22, "PBEsol": -0.22, "RPBE": -0.2}, {"member": "Mo", "r²SCAN": -0.2, "PBEsol": -0.2, "RPBE": -0.18}, {"member": "Ru", "note": "For Ru in place of Rh, with one Rh vacancy, in the perfect crystal: the final single point at its highest point in any direction is magnetic, which lowers it by 0.15 eV in r²SCAN, and it wasn't relaxed in that state.", "r²SCAN": -0.09, "PBEsol": -0.09, "RPBE": -0.08}, {"member": "Pd", "note": "For Pd as an interstitial, or on a site beside an interstitial Rh atom, at the boundary: its highest hop along [001] moves 7 atoms at once, by 9.8 Å in all, in a cell only 9.7 Å wide, so its barrier may depend on that width.", "r²SCAN": -0.38, "PBEsol": -0.36, "RPBE": -0.36}, {"member": "Ag", "note": "For Ag as an interstitial, or on a site beside an interstitial Rh atom, at the boundary: its highest hop along [001] moves 7 atoms at once, by 9.3 Å in all, in a cell only 9.7 Å wide, so its barrier may depend on that width.", "r²SCAN": -0.75, "PBEsol": -0.72, "RPBE": -0.71}, {"member": "In", "note": "For In as an interstitial, or on a site beside an interstitial Rh atom, at the boundary: its highest hop along [001] moves 7 atoms at once, by 9.8 Å in all, in a cell only 9.7 Å wide, so its barrier may depend on that width.", "r²SCAN": -0.68, "PBEsol": -0.77, "RPBE": -0.68}, {"member": "Sn", "note": "For Sn as an interstitial, or on a site beside an interstitial Rh atom, at the boundary: in this narrow cell it can travel through its periodic image, by a closed row of displaced atoms or by leaving a part of itself behind, which is no lone defect's route. Such forms, and the hops whose proposed paths do so, were set aside. For Sn as an interstitial, or on a site beside an interstitial Rh atom, at the boundary: its highest hop along [001] moves 7 atoms at once, by 10.6 Å in all, in a cell only 9.7 Å wide, so its barrier may depend on that width.", "r²SCAN": -0.52, "PBEsol": -0.64, "RPBE": -0.52}, {"member": "Sb", "note": "For Sb as an interstitial, or on a site beside an interstitial Rh atom, at the boundary: its highest hop along [001] moves 7 atoms at once, by 9.7 Å in all, in a cell only 9.7 Å wide, so its barrier may depend on that width.", "r²SCAN": -0.66, "PBEsol": -0.72, "RPBE": -0.63}, {"member": "Te", "note": "For Te as an interstitial, or on a site beside an interstitial Rh atom, at the boundary: its highest hop along [001] moves 7 atoms at once, by 9.5 Å in all, in a cell only 9.7 Å wide, so its barrier may depend on that width.", "r²SCAN": -1.05, "PBEsol": -1.06, "RPBE": -0.96}, {"member": "La", "note": "For La in place of Rh, with one Rh vacancy, at the boundary: its highest hop along [001] moves 5 atoms at once, by 8.5 Å in all, in a cell only 9.7 Å wide, so its barrier may depend on that width.", "r²SCAN": -2.58, "PBEsol": -2.6, "RPBE": -2.38}, {"member": "Hf", "r²SCAN": -0.65, "PBEsol": -0.83, "RPBE": -0.65}, {"member": "Ta", "r²SCAN": -0.22, "PBEsol": -0.22, "RPBE": -0.2}, {"member": "W", "note": "For W as an interstitial, or on a site beside an interstitial Rh atom, at the boundary: its highest hop along [001] moves 7 atoms at once, by 9.6 Å in all, in a cell only 9.7 Å wide, so its barrier may depend on that width.", "r²SCAN": -0.22, "PBEsol": -0.22, "RPBE": -0.2}, {"member": "Re", "note": "For Re in place of Rh, with one Rh vacancy, in the perfect crystal: the final single point at its highest point in any direction is magnetic, which lowers it by 0.09 eV in r²SCAN, and it wasn't relaxed in that state.", "r²SCAN": -0.2, "PBEsol": -0.19, "RPBE": -0.18}, {"member": "Os", "note": "For Os in place of Rh, with one Rh vacancy, in the perfect crystal: the final single point at its highest point in any direction is magnetic, which lowers it by 0.06 eV in r²SCAN, and it wasn't relaxed in that state.", "r²SCAN": -0.14, "PBEsol": -0.14, "RPBE": -0.13}, {"member": "Ir", "r²SCAN": -0.05, "PBEsol": -0.05, "RPBE": -0.04}, {"member": "Pt", "note": "For Pt as an interstitial, or on a site beside an interstitial Rh atom, at the boundary: its highest hop along [001] moves 5 atoms at once, by 7.3 Å in all, in a cell only 9.7 Å wide, so its barrier may depend on that width.", "r²SCAN": -0.19, "PBEsol": -0.19, "RPBE": -0.16}, {"member": "Au", "note": "For Au as an interstitial, or on a site beside an interstitial Rh atom, at the boundary: its highest hop along [001] moves 7 atoms at once, by 9.3 Å in all, in a cell only 9.7 Å wide, so its barrier may depend on that width.", "r²SCAN": -0.64, "PBEsol": -0.64, "RPBE": -0.59}, {"member": "Pb", "r²SCAN": -1.05, "PBEsol": -1.15, "RPBE": -1.03}, {"member": "Bi", "note": "For Bi as an interstitial, or on a site beside an interstitial Rh atom, at the boundary: its highest hop along [001] moves 7 atoms at once, by 9.8 Å in all, in a cell only 9.7 Å wide, so its barrier may depend on that width.", "r²SCAN": -1.15, "PBEsol": -1.27, "RPBE": -1.13}], "agreement": {"margin": 0.05, "PBEsol against r²SCAN": {"on_each_member's_sign": {"agree": 51, "disagree": 0, "too_close_to_tell": 1}, "on_each_pair's_order": {"agree": 1150, "disagree": 4, "too_close_to_tell": 172}, "mean_difference": -0.034, "mean_absolute_difference_as_percent_of_the_mean_size": 7.5, "mean_absolute_difference_in_changes_between_members_as_percent_of_their_mean_size": 10.9}, "RPBE against r²SCAN": {"on_each_member's_sign": {"agree": 51, "disagree": 0, "too_close_to_tell": 1}, "on_each_pair's_order": {"agree": 1168, "disagree": 1, "too_close_to_tell": 157}, "mean_difference": 0.051, "mean_absolute_difference_as_percent_of_the_mean_size": 7.3, "mean_absolute_difference_in_changes_between_members_as_percent_of_their_mean_size": 9.8}}}, {"quantity": "activation energy in the easiest direction less the perfect crystal's, in eV", "methods_and_checks": [{"for": ["H", "Li", "Be", "B", "C", "N", "O", "F", "Mg", "Al", "Si", "P", "S", "Cl", "Ar", "Ca", "Sc", "Ti", "V", "Ni", "Cu", "Zn", "Ga", "Ge", "As", "Se", "Br", "Y", "Zr", "Nb", "Mo", "Ru", "Rh's own atoms", "Pd", "Ag", "In", "Sn", "Sb", "Te", "La", "Hf", "Ta", "W", "Re", "Os", "Ir", "Pt", "Au", "Pb", "Bi"], "about": "r²SCAN forms and saddles in the DFT code, from a learned potential's search, with the other methods as single points on those structures, scaled to their own lattices. They're at 0 K, with one defect in a small periodic cell. Each activation energy counts from the lowest state in its own cell, so a boundary that binds the mover can have a higher one than the crystal and still carry more. H, B, C, N and O were made to travel only as interstitials. This sort missed its lab check, of activation energies in metals. Differences between guests in one metal were off by 0.41 eV, or 148% of their measured size. Differences between metals' self-diffusion were off by 0.50 eV, or 54% of their measured size. Most guests' measurements are of the triple product, which includes segregation, and were compared with the route's top over the guest in the perfect crystal. The median of three of our higher-energy boundaries stood for a polycrystal. Each was taken in its easiest direction, though a real polycrystal needs the harder ones too."}, {"for": ["Cr", "Mn", "Co"], "about": "r²SCAN forms and saddles in the DFT code, from a learned potential's search, with the other methods as single points on those structures, scaled to their own lattices. They're at 0 K, with one defect in a small periodic cell. Each activation energy counts from the lowest state in its own cell, so a boundary that binds the mover can have a higher one than the crystal and still carry more. H, B, C, N and O were made to travel only as interstitials. This sort missed its lab check, of activation energies in metals. Differences between guests in one metal were off by 0.41 eV, or 148% of their measured size. Differences between metals' self-diffusion were off by 0.50 eV, or 54% of their measured size. Most guests' measurements are of the triple product, which includes segregation, and were compared with the route's top over the guest in the perfect crystal. The median of three of our higher-energy boundaries stood for a polycrystal. Each was taken in its easiest direction, though a real polycrystal needs the harder ones too."}], "members": [{"member": "H", "r²SCAN": -0.28, "PBEsol": -0.38, "RPBE": -0.28}, {"member": "Li", "note": "For Li as an interstitial, or on a site beside an interstitial Rh atom, at the boundary: its highest hop along [001] moves 6 atoms at once, by 10.3 Å in all, in a cell only 9.7 Å wide, so its barrier may depend on that width.", "r²SCAN": -1.99, "PBEsol": -2.22, "RPBE": -1.83}, {"member": "Be", "r²SCAN": -1.5, "PBEsol": -1.68, "RPBE": -1.37}, {"member": "B", "r²SCAN": -1.2, "PBEsol": -1.18, "RPBE": -1.15}, {"member": "C", "r²SCAN": -0.86, "PBEsol": -1.06, "RPBE": -0.83}, {"member": "N", "r²SCAN": -0.56, "PBEsol": -0.71, "RPBE": -0.51}, {"member": "O", "r²SCAN": -0.84, "PBEsol": -0.77, "RPBE": -0.72}, {"member": "F", "r²SCAN": -1.44, "PBEsol": -1.42, "RPBE": -1.39}, {"member": "Mg", "note": "For Mg as an interstitial, or on a site beside an interstitial Rh atom, at the boundary: in this narrow cell it can travel through its periodic image, by a closed row of displaced atoms or by leaving a part of itself behind, which is no lone defect's route. Such forms, and the hops whose proposed paths do so, were set aside. For Mg as an interstitial, or on a site beside an interstitial Rh atom, at the boundary: its highest hop along [001] moves 7 atoms at once, by 9.7 Å in all, in a cell only 9.7 Å wide, so its barrier may depend on that width.", "r²SCAN": -1.78, "PBEsol": -1.95, "RPBE": -1.61}, {"member": "Al", "r²SCAN": -2.09, "PBEsol": -2.35, "RPBE": -1.95}, {"member": "Si", "r²SCAN": -1.41, "PBEsol": -1.7, "RPBE": -1.28}, {"member": "P", "r²SCAN": -0.71, "PBEsol": -0.98, "RPBE": -0.59}, {"member": "S", "r²SCAN": -0.93, "PBEsol": -1.07, "RPBE": -0.95}, {"member": "Cl", "note": "For Cl as an interstitial, or on a site beside an interstitial Rh atom, at the boundary: its highest hop along [001] moves 5 atoms at once, by 7.3 Å in all, in a cell only 9.7 Å wide, so its barrier may depend on that width.", "r²SCAN": -1.4, "PBEsol": -1.81, "RPBE": -1.36}, {"member": "Ar", "r²SCAN": -0.65, "PBEsol": -0.9, "RPBE": -0.52}, {"member": "Ca", "r²SCAN": -0.25, "PBEsol": -0.49, "RPBE": -0.25}, {"member": "Sc", "note": "For Sc as an interstitial, or on a site beside an interstitial Rh atom, at the boundary: its highest hop along [001] moves 7 atoms at once, by 9.2 Å in all, in a cell only 9.7 Å wide, so its barrier may depend on that width.", "r²SCAN": -1.38, "PBEsol": -1.6, "RPBE": -1.27}, {"member": "Ti", "note": "For Ti as an interstitial, or on a site beside an interstitial Rh atom, at the boundary: its highest hop along [001] moves 7 atoms at once, by 9.6 Å in all, in a cell only 9.7 Å wide, so its barrier may depend on that width.", "r²SCAN": -2.19, "PBEsol": -2.51, "RPBE": -2.08}, {"member": "V", "note": "For V as an interstitial, or on a site beside an interstitial Rh atom, at the boundary: its highest hop along [001] moves 7 atoms at once, by 9.3 Å in all, in a cell only 9.7 Å wide, so its barrier may depend on that width.", "r²SCAN": -2.01, "PBEsol": -2.34, "RPBE": -1.91}, {"member": "Cr", "r²SCAN": -2.25, "PBEsol": -2.45, "RPBE": -2.08}, {"member": "Mn", "r²SCAN": -2.23, "PBEsol": -2.53, "RPBE": -2.16}, {"member": "Co", "r²SCAN": -2.1, "PBEsol": -2.34, "RPBE": -1.98}, {"member": "Ni", "r²SCAN": -2.08, "PBEsol": -2.31, "RPBE": -1.94}, {"member": "Cu", "note": "For Cu as an interstitial, or on a site beside an interstitial Rh atom, at the boundary: its highest hop along [001] moves 7 atoms at once, by 9.9 Å in all, in a cell only 9.7 Å wide, so its barrier may depend on that width.", "r²SCAN": -2.09, "PBEsol": -2.32, "RPBE": -1.97}, {"member": "Zn", "note": "For Zn as an interstitial, or on a site beside an interstitial Rh atom, at the boundary: its highest hop along [001] moves 7 atoms at once, by 9.6 Å in all, in a cell only 9.7 Å wide, so its barrier may depend on that width.", "r²SCAN": -2.09, "PBEsol": -2.34, "RPBE": -1.98}, {"member": "Ga", "r²SCAN": -1.98, "PBEsol": -2.24, "RPBE": -1.87}, {"member": "Ge", "note": "For Ge as an interstitial, or on a site beside an interstitial Rh atom, at the boundary: its highest hop along [001] moves 6 atoms at once, by 8.1 Å in all, in a cell only 9.7 Å wide, so its barrier may depend on that width.", "r²SCAN": -1.65, "PBEsol": -1.91, "RPBE": -1.54}, {"member": "As", "note": "For As as an interstitial, or on a site beside an interstitial Rh atom, at the boundary: its highest hop along [001] moves 6 atoms at once, by 9.4 Å in all, in a cell only 9.7 Å wide, so its barrier may depend on that width.", "r²SCAN": -1.17, "PBEsol": -1.32, "RPBE": -1.08}, {"member": "Se", "note": "For Se as an interstitial, or on a site beside an interstitial Rh atom, at the boundary: its highest hop along [001] moves 6 atoms at once, by 8.9 Å in all, in a cell only 9.7 Å wide, so its barrier may depend on that width.", "r²SCAN": -1.23, "PBEsol": -1.42, "RPBE": -1.18}, {"member": "Br", "r²SCAN": -1.24, "PBEsol": -1.6, "RPBE": -1.23}, {"member": "Y", "note": "For Y as an interstitial, or on a site beside an interstitial Rh atom, at the boundary: in this narrow cell it can travel through its periodic image, by a closed row of displaced atoms or by leaving a part of itself behind, which is no lone defect's route. Such forms, and the hops whose proposed paths do so, were set aside. ", "r²SCAN": -0.13, "PBEsol": -0.33, "RPBE": -0.17}, {"member": "Zr", "note": "For Zr in place of Rh, with one Rh vacancy, at the boundary: in this narrow cell it can travel through its periodic image, by a closed row of displaced atoms or by leaving a part of itself behind, which is no lone defect's route. Such forms, and the hops whose proposed paths do so, were set aside. For Zr as an interstitial, or on a site beside an interstitial Rh atom, at the boundary: its highest hop along [001] moves 7 atoms at once, by 8.9 Å in all, in a cell only 9.7 Å wide, so its barrier may depend on that width.", "r²SCAN": -1.27, "PBEsol": -1.45, "RPBE": -1.24}, {"member": "Nb", "note": "For Nb as an interstitial, or on a site beside an interstitial Rh atom, at the boundary: its highest hop along [001] moves 6 atoms at once, by 10.1 Å in all, in a cell only 9.7 Å wide, so its barrier may depend on that width.", "r²SCAN": -2.04, "PBEsol": -2.34, "RPBE": -1.94}, {"member": "Mo", "r²SCAN": -2.33, "PBEsol": -2.55, "RPBE": -2.23}, {"member": "Ru", "note": "For Ru in place of Rh, with one Rh vacancy, in the perfect crystal: the final single point at its highest point in any direction is magnetic, which lowers it by 0.15 eV in r²SCAN, and it wasn't relaxed in that state.", "r²SCAN": -2.42, "PBEsol": -2.87, "RPBE": -2.4}, {"member": "Rh's own atoms", "r²SCAN": -2.38, "PBEsol": -2.64, "RPBE": -2.22}, {"member": "Pd", "note": "For Pd as an interstitial, or on a site beside an interstitial Rh atom, at the boundary: its highest hop along [001] moves 7 atoms at once, by 9.8 Å in all, in a cell only 9.7 Å wide, so its barrier may depend on that width.", "r²SCAN": -1.85, "PBEsol": -2.2, "RPBE": -1.76}, {"member": "Ag", "note": "For Ag as an interstitial, or on a site beside an interstitial Rh atom, at the boundary: its highest hop along [001] moves 7 atoms at once, by 9.3 Å in all, in a cell only 9.7 Å wide, so its barrier may depend on that width.", "r²SCAN": -1.37, "PBEsol": -1.72, "RPBE": -1.3}, {"member": "In", "note": "For In as an interstitial, or on a site beside an interstitial Rh atom, at the boundary: its highest hop along [001] moves 7 atoms at once, by 9.8 Å in all, in a cell only 9.7 Å wide, so its barrier may depend on that width.", "r²SCAN": -1.45, "PBEsol": -1.68, "RPBE": -1.33}, {"member": "Sn", "note": "For Sn as an interstitial, or on a site beside an interstitial Rh atom, at the boundary: in this narrow cell it can travel through its periodic image, by a closed row of displaced atoms or by leaving a part of itself behind, which is no lone defect's route. Such forms, and the hops whose proposed paths do so, were set aside. For Sn as an interstitial, or on a site beside an interstitial Rh atom, at the boundary: its highest hop along [001] moves 7 atoms at once, by 10.6 Å in all, in a cell only 9.7 Å wide, so its barrier may depend on that width.", "r²SCAN": -1.7, "PBEsol": -1.89, "RPBE": -1.59}, {"member": "Sb", "note": "For Sb as an interstitial, or on a site beside an interstitial Rh atom, at the boundary: its highest hop along [001] moves 7 atoms at once, by 9.7 Å in all, in a cell only 9.7 Å wide, so its barrier may depend on that width.", "r²SCAN": -1.77, "PBEsol": -1.97, "RPBE": -1.65}, {"member": "Te", "note": "For Te as an interstitial, or on a site beside an interstitial Rh atom, at the boundary: its highest hop along [001] moves 7 atoms at once, by 9.5 Å in all, in a cell only 9.7 Å wide, so its barrier may depend on that width.", "r²SCAN": -1.44, "PBEsol": -1.7, "RPBE": -1.36}, {"member": "La", "note": "For La in place of Rh, with one Rh vacancy, at the boundary: its highest hop along [001] moves 5 atoms at once, by 8.5 Å in all, in a cell only 9.7 Å wide, so its barrier may depend on that width.", "r²SCAN": 0.02, "PBEsol": -0.1, "RPBE": -0.01}, {"member": "Hf", "r²SCAN": -1.51, "PBEsol": -1.69, "RPBE": -1.4}, {"member": "Ta", "r²SCAN": -2.0, "PBEsol": -2.31, "RPBE": -1.9}, {"member": "W", "note": "For W as an interstitial, or on a site beside an interstitial Rh atom, at the boundary: its highest hop along [001] moves 7 atoms at once, by 9.6 Å in all, in a cell only 9.7 Å wide, so its barrier may depend on that width.", "r²SCAN": -2.48, "PBEsol": -2.64, "RPBE": -2.36}, {"member": "Re", "note": "For Re in place of Rh, with one Rh vacancy, in the perfect crystal: the final single point at its highest point in any direction is magnetic, which lowers it by 0.09 eV in r²SCAN, and it wasn't relaxed in that state.", "r²SCAN": -2.85, "PBEsol": -3.15, "RPBE": -2.77}, {"member": "Os", "note": "For Os in place of Rh, with one Rh vacancy, in the perfect crystal: the final single point at its highest point in any direction is magnetic, which lowers it by 0.06 eV in r²SCAN, and it wasn't relaxed in that state.", "r²SCAN": -2.83, "PBEsol": -3.15, "RPBE": -2.74}, {"member": "Ir", "r²SCAN": -2.53, "PBEsol": -2.82, "RPBE": -2.42}, {"member": "Pt", "note": "For Pt as an interstitial, or on a site beside an interstitial Rh atom, at the boundary: its highest hop along [001] moves 5 atoms at once, by 7.3 Å in all, in a cell only 9.7 Å wide, so its barrier may depend on that width.", "r²SCAN": -1.99, "PBEsol": -2.29, "RPBE": -1.92}, {"member": "Au", "note": "For Au as an interstitial, or on a site beside an interstitial Rh atom, at the boundary: its highest hop along [001] moves 7 atoms at once, by 9.3 Å in all, in a cell only 9.7 Å wide, so its barrier may depend on that width.", "r²SCAN": -1.47, "PBEsol": -1.8, "RPBE": -1.42}, {"member": "Pb", "r²SCAN": -1.09, "PBEsol": -1.25, "RPBE": -1.01}, {"member": "Bi", "note": "For Bi as an interstitial, or on a site beside an interstitial Rh atom, at the boundary: its highest hop along [001] moves 7 atoms at once, by 9.8 Å in all, in a cell only 9.7 Å wide, so its barrier may depend on that width.", "r²SCAN": -1.04, "PBEsol": -1.21, "RPBE": -0.94}], "agreement": {"margin": 0.05, "PBEsol against r²SCAN": {"on_each_member's_sign": {"agree": 52, "disagree": 0, "too_close_to_tell": 1}, "on_each_pair's_order": {"agree": 1263, "disagree": 10, "too_close_to_tell": 105}, "mean_difference": -0.229, "mean_absolute_difference_as_percent_of_the_mean_size": 14.8, "mean_absolute_difference_in_changes_between_members_as_percent_of_their_mean_size": 13.7}, "RPBE against r²SCAN": {"on_each_member's_sign": {"agree": 52, "disagree": 0, "too_close_to_tell": 1}, "on_each_pair's_order": {"agree": 1286, "disagree": 0, "too_close_to_tell": 92}, "mean_difference": 0.086, "mean_absolute_difference_as_percent_of_the_mean_size": 5.7, "mean_absolute_difference_in_changes_between_members_as_percent_of_their_mean_size": 7.2}}}, {"quantity": "activation energy of that mover's dilute flux in the easiest direction less the perfect crystal's, in eV (with the segregation energy counted)", "methods_and_checks": [{"for": ["H", "Li", "Be", "B", "C", "N", "O", "F", "Mg", "Al", "Si", "P", "S", "Cl", "Ar", "Ca", "Sc", "Ti", "V", "Ni", "Cu", "Zn", "Ga", "Ge", "As", "Se", "Br", "Y", "Zr", "Nb", "Mo", "Ru", "Pd", "Ag", "In", "Sn", "Sb", "Te", "La", "Hf", "Ta", "W", "Re", "Os", "Ir", "Pt", "Au", "Pb", "Bi"], "about": "r²SCAN forms and saddles in the DFT code, from a learned potential's search, with the other methods as single points on those structures, scaled to their own lattices. They're at 0 K, with one defect in a small periodic cell. Each activation energy counts from the lowest state in its own cell, so a boundary that binds the mover can have a higher one than the crystal and still carry more. H, B, C, N and O were made to travel only as interstitials. This sort missed its lab check, of activation energies in metals. Differences between guests in one metal were off by 0.41 eV, or 148% of their measured size. Differences between metals' self-diffusion were off by 0.50 eV, or 54% of their measured size. Most guests' measurements are of the triple product, which includes segregation, and were compared with the route's top over the guest in the perfect crystal. The median of three of our higher-energy boundaries stood for a polycrystal. Each was taken in its easiest direction, though a real polycrystal needs the harder ones too."}, {"for": ["Cr", "Mn", "Co"], "about": "r²SCAN forms and saddles in the DFT code, from a learned potential's search, with the other methods as single points on those structures, scaled to their own lattices. They're at 0 K, with one defect in a small periodic cell. Each activation energy counts from the lowest state in its own cell, so a boundary that binds the mover can have a higher one than the crystal and still carry more. H, B, C, N and O were made to travel only as interstitials. This sort missed its lab check, of activation energies in metals. Differences between guests in one metal were off by 0.41 eV, or 148% of their measured size. Differences between metals' self-diffusion were off by 0.50 eV, or 54% of their measured size. Most guests' measurements are of the triple product, which includes segregation, and were compared with the route's top over the guest in the perfect crystal. The median of three of our higher-energy boundaries stood for a polycrystal. Each was taken in its easiest direction, though a real polycrystal needs the harder ones too."}], "members": [{"member": "H", "r²SCAN": -0.64, "PBEsol": -0.73, "RPBE": -0.57}, {"member": "Li", "note": "For Li as an interstitial, or on a site beside an interstitial Rh atom, at the boundary: its highest hop along [001] moves 6 atoms at once, by 10.3 Å in all, in a cell only 9.7 Å wide, so its barrier may depend on that width.", "r²SCAN": -2.29, "PBEsol": -2.56, "RPBE": -2.15}, {"member": "Be", "r²SCAN": -2.41, "PBEsol": -2.66, "RPBE": -2.25}, {"member": "B", "r²SCAN": -2.28, "PBEsol": -2.46, "RPBE": -2.08}, {"member": "C", "r²SCAN": -1.72, "PBEsol": -1.88, "RPBE": -1.53}, {"member": "N", "r²SCAN": -1.9, "PBEsol": -2.02, "RPBE": -1.69}, {"member": "O", "r²SCAN": -2.18, "PBEsol": -2.3, "RPBE": -1.99}, {"member": "F", "r²SCAN": -2.94, "PBEsol": -2.98, "RPBE": -2.71}, {"member": "Mg", "note": "For Mg as an interstitial, or on a site beside an interstitial Rh atom, at the boundary: in this narrow cell it can travel through its periodic image, by a closed row of displaced atoms or by leaving a part of itself behind, which is no lone defect's route. Such forms, and the hops whose proposed paths do so, were set aside. For Mg as an interstitial, or on a site beside an interstitial Rh atom, at the boundary: its highest hop along [001] moves 7 atoms at once, by 9.7 Å in all, in a cell only 9.7 Å wide, so its barrier may depend on that width.", "r²SCAN": -2.26, "PBEsol": -2.53, "RPBE": -2.1}, {"member": "Al", "r²SCAN": -2.23, "PBEsol": -2.55, "RPBE": -2.11}, {"member": "Si", "r²SCAN": -2.08, "PBEsol": -2.4, "RPBE": -1.95}, {"member": "P", "r²SCAN": -2.5, "PBEsol": -2.74, "RPBE": -2.33}, {"member": "S", "r²SCAN": -2.77, "PBEsol": -2.98, "RPBE": -2.6}, {"member": "Cl", "note": "For Cl as an interstitial, or on a site beside an interstitial Rh atom, at the boundary: its highest hop along [001] moves 5 atoms at once, by 7.3 Å in all, in a cell only 9.7 Å wide, so its barrier may depend on that width.", "r²SCAN": -3.0, "PBEsol": -3.34, "RPBE": -2.81}, {"member": "Ar", "r²SCAN": -2.75, "PBEsol": -2.9, "RPBE": -2.6}, {"member": "Ca", "r²SCAN": -2.01, "PBEsol": -2.29, "RPBE": -1.95}, {"member": "Sc", "note": "For Sc as an interstitial, or on a site beside an interstitial Rh atom, at the boundary: its highest hop along [001] moves 7 atoms at once, by 9.2 Å in all, in a cell only 9.7 Å wide, so its barrier may depend on that width.", "r²SCAN": -2.16, "PBEsol": -2.48, "RPBE": -2.04}, {"member": "Ti", "note": "For Ti as an interstitial, or on a site beside an interstitial Rh atom, at the boundary: its highest hop along [001] moves 7 atoms at once, by 9.6 Å in all, in a cell only 9.7 Å wide, so its barrier may depend on that width.", "r²SCAN": -2.36, "PBEsol": -2.68, "RPBE": -2.23}, {"member": "V", "note": "For V as an interstitial, or on a site beside an interstitial Rh atom, at the boundary: its highest hop along [001] moves 7 atoms at once, by 9.3 Å in all, in a cell only 9.7 Å wide, so its barrier may depend on that width.", "r²SCAN": -2.19, "PBEsol": -2.51, "RPBE": -2.07}, {"member": "Cr", "r²SCAN": -2.34, "PBEsol": -2.58, "RPBE": -2.18}, {"member": "Mn", "r²SCAN": -2.38, "PBEsol": -2.62, "RPBE": -2.21}, {"member": "Co", "r²SCAN": -2.23, "PBEsol": -2.53, "RPBE": -2.11}, {"member": "Ni", "r²SCAN": -2.23, "PBEsol": -2.53, "RPBE": -2.11}, {"member": "Cu", "note": "For Cu as an interstitial, or on a site beside an interstitial Rh atom, at the boundary: its highest hop along [001] moves 7 atoms at once, by 9.9 Å in all, in a cell only 9.7 Å wide, so its barrier may depend on that width.", "r²SCAN": -2.24, "PBEsol": -2.53, "RPBE": -2.11}, {"member": "Zn", "note": "For Zn as an interstitial, or on a site beside an interstitial Rh atom, at the boundary: its highest hop along [001] moves 7 atoms at once, by 9.6 Å in all, in a cell only 9.7 Å wide, so its barrier may depend on that width.", "r²SCAN": -2.23, "PBEsol": -2.54, "RPBE": -2.12}, {"member": "Ga", "r²SCAN": -2.27, "PBEsol": -2.59, "RPBE": -2.15}, {"member": "Ge", "note": "For Ge as an interstitial, or on a site beside an interstitial Rh atom, at the boundary: its highest hop along [001] moves 6 atoms at once, by 8.1 Å in all, in a cell only 9.7 Å wide, so its barrier may depend on that width.", "r²SCAN": -2.26, "PBEsol": -2.57, "RPBE": -2.12}, {"member": "As", "note": "For As as an interstitial, or on a site beside an interstitial Rh atom, at the boundary: its highest hop along [001] moves 6 atoms at once, by 9.4 Å in all, in a cell only 9.7 Å wide, so its barrier may depend on that width.", "r²SCAN": -2.21, "PBEsol": -2.38, "RPBE": -2.04}, {"member": "Se", "note": "For Se as an interstitial, or on a site beside an interstitial Rh atom, at the boundary: its highest hop along [001] moves 6 atoms at once, by 8.9 Å in all, in a cell only 9.7 Å wide, so its barrier may depend on that width.", "r²SCAN": -2.58, "PBEsol": -2.72, "RPBE": -2.36}, {"member": "Br", "r²SCAN": -2.82, "PBEsol": -3.05, "RPBE": -2.6}, {"member": "Y", "note": "For Y as an interstitial, or on a site beside an interstitial Rh atom, at the boundary: in this narrow cell it can travel through its periodic image, by a closed row of displaced atoms or by leaving a part of itself behind, which is no lone defect's route. Such forms, and the hops whose proposed paths do so, were set aside. ", "r²SCAN": -1.98, "PBEsol": -2.27, "RPBE": -1.89}, {"member": "Zr", "note": "For Zr in place of Rh, with one Rh vacancy, at the boundary: in this narrow cell it can travel through its periodic image, by a closed row of displaced atoms or by leaving a part of itself behind, which is no lone defect's route. Such forms, and the hops whose proposed paths do so, were set aside. For Zr as an interstitial, or on a site beside an interstitial Rh atom, at the boundary: its highest hop along [001] moves 7 atoms at once, by 8.9 Å in all, in a cell only 9.7 Å wide, so its barrier may depend on that width.", "r²SCAN": -2.15, "PBEsol": -2.46, "RPBE": -2.04}, {"member": "Nb", "note": "For Nb as an interstitial, or on a site beside an interstitial Rh atom, at the boundary: its highest hop along [001] moves 6 atoms at once, by 10.1 Å in all, in a cell only 9.7 Å wide, so its barrier may depend on that width.", "r²SCAN": -2.26, "PBEsol": -2.56, "RPBE": -2.14}, {"member": "Mo", "r²SCAN": -2.53, "PBEsol": -2.75, "RPBE": -2.41}, {"member": "Ru", "note": "For Ru in place of Rh, with one Rh vacancy, in the perfect crystal: the final single point at its highest point in any direction is magnetic, which lowers it by 0.15 eV in r²SCAN, and it wasn't relaxed in that state.", "r²SCAN": -2.51, "PBEsol": -2.96, "RPBE": -2.48}, {"member": "Pd", "note": "For Pd as an interstitial, or on a site beside an interstitial Rh atom, at the boundary: its highest hop along [001] moves 7 atoms at once, by 9.8 Å in all, in a cell only 9.7 Å wide, so its barrier may depend on that width.", "r²SCAN": -2.23, "PBEsol": -2.56, "RPBE": -2.11}, {"member": "Ag", "note": "For Ag as an interstitial, or on a site beside an interstitial Rh atom, at the boundary: its highest hop along [001] moves 7 atoms at once, by 9.3 Å in all, in a cell only 9.7 Å wide, so its barrier may depend on that width.", "r²SCAN": -2.12, "PBEsol": -2.44, "RPBE": -2.01}, {"member": "In", "note": "For In as an interstitial, or on a site beside an interstitial Rh atom, at the boundary: its highest hop along [001] moves 7 atoms at once, by 9.8 Å in all, in a cell only 9.7 Å wide, so its barrier may depend on that width.", "r²SCAN": -2.13, "PBEsol": -2.45, "RPBE": -2.01}, {"member": "Sn", "note": "For Sn as an interstitial, or on a site beside an interstitial Rh atom, at the boundary: in this narrow cell it can travel through its periodic image, by a closed row of displaced atoms or by leaving a part of itself behind, which is no lone defect's route. Such forms, and the hops whose proposed paths do so, were set aside. For Sn as an interstitial, or on a site beside an interstitial Rh atom, at the boundary: its highest hop along [001] moves 7 atoms at once, by 10.6 Å in all, in a cell only 9.7 Å wide, so its barrier may depend on that width.", "r²SCAN": -2.22, "PBEsol": -2.53, "RPBE": -2.11}, {"member": "Sb", "note": "For Sb as an interstitial, or on a site beside an interstitial Rh atom, at the boundary: its highest hop along [001] moves 7 atoms at once, by 9.7 Å in all, in a cell only 9.7 Å wide, so its barrier may depend on that width.", "r²SCAN": -2.44, "PBEsol": -2.7, "RPBE": -2.29}, {"member": "Te", "note": "For Te as an interstitial, or on a site beside an interstitial Rh atom, at the boundary: its highest hop along [001] moves 7 atoms at once, by 9.5 Å in all, in a cell only 9.7 Å wide, so its barrier may depend on that width.", "r²SCAN": -2.49, "PBEsol": -2.76, "RPBE": -2.32}, {"member": "La", "note": "For La in place of Rh, with one Rh vacancy, at the boundary: its highest hop along [001] moves 5 atoms at once, by 8.5 Å in all, in a cell only 9.7 Å wide, so its barrier may depend on that width.", "r²SCAN": -2.56, "PBEsol": -2.7, "RPBE": -2.39}, {"member": "Hf", "r²SCAN": -2.16, "PBEsol": -2.52, "RPBE": -2.05}, {"member": "Ta", "r²SCAN": -2.23, "PBEsol": -2.53, "RPBE": -2.1}, {"member": "W", "note": "For W as an interstitial, or on a site beside an interstitial Rh atom, at the boundary: its highest hop along [001] moves 7 atoms at once, by 9.6 Å in all, in a cell only 9.7 Å wide, so its barrier may depend on that width.", "r²SCAN": -2.7, "PBEsol": -2.86, "RPBE": -2.55}, {"member": "Re", "note": "For Re in place of Rh, with one Rh vacancy, in the perfect crystal: the final single point at its highest point in any direction is magnetic, which lowers it by 0.09 eV in r²SCAN, and it wasn't relaxed in that state.", "r²SCAN": -3.05, "PBEsol": -3.34, "RPBE": -2.94}, {"member": "Os", "note": "For Os in place of Rh, with one Rh vacancy, in the perfect crystal: the final single point at its highest point in any direction is magnetic, which lowers it by 0.06 eV in r²SCAN, and it wasn't relaxed in that state.", "r²SCAN": -2.97, "PBEsol": -3.29, "RPBE": -2.87}, {"member": "Ir", "r²SCAN": -2.57, "PBEsol": -2.87, "RPBE": -2.46}, {"member": "Pt", "note": "For Pt as an interstitial, or on a site beside an interstitial Rh atom, at the boundary: its highest hop along [001] moves 5 atoms at once, by 7.3 Å in all, in a cell only 9.7 Å wide, so its barrier may depend on that width.", "r²SCAN": -2.18, "PBEsol": -2.49, "RPBE": -2.08}, {"member": "Au", "note": "For Au as an interstitial, or on a site beside an interstitial Rh atom, at the boundary: its highest hop along [001] moves 7 atoms at once, by 9.3 Å in all, in a cell only 9.7 Å wide, so its barrier may depend on that width.", "r²SCAN": -2.11, "PBEsol": -2.44, "RPBE": -2.01}, {"member": "Pb", "r²SCAN": -2.14, "PBEsol": -2.4, "RPBE": -2.04}, {"member": "Bi", "note": "For Bi as an interstitial, or on a site beside an interstitial Rh atom, at the boundary: its highest hop along [001] moves 7 atoms at once, by 9.8 Å in all, in a cell only 9.7 Å wide, so its barrier may depend on that width.", "r²SCAN": -2.18, "PBEsol": -2.48, "RPBE": -2.07}], "agreement": {"margin": 0.05, "PBEsol against r²SCAN": {"on_each_member's_sign": {"agree": 52, "disagree": 0}, "on_each_pair's_order": {"agree": 1025, "disagree": 15, "too_close_to_tell": 286}, "mean_difference": -0.262, "mean_absolute_difference_as_percent_of_the_mean_size": 11.3, "mean_absolute_difference_in_changes_between_members_as_percent_of_their_mean_size": 23.3}, "RPBE against r²SCAN": {"on_each_member's_sign": {"agree": 52, "disagree": 0}, "on_each_pair's_order": {"agree": 1074, "disagree": 1, "too_close_to_tell": 251}, "mean_difference": 0.137, "mean_absolute_difference_as_percent_of_the_mean_size": 5.9, "mean_absolute_difference_in_changes_between_members_as_percent_of_their_mean_size": 12.6}}}]}